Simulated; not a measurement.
{"series": "Selective deposition: Mo(NtBu)₂(NMe₂)₂ [bis(tert-butylimido)bis(dimethylamido)molybdenum] on a layer of butanal on each surface", "what_changes": "the surface", "about": "These values are gathered from the members' own records, and the series may have further members that aren't given here. A pair of members is compared in the methods that have both. The methods disagree on it if two put it in opposite orders, each by more than any stated margin, and it's otherwise too close to tell if one is within that margin. Signs are counted likewise. A percentage is null where the mean size is within the margin. Agreement between methods doesn't show that they're right.", "quantities": [{"quantity": "the whole precursor's adsorption energy on the full layer, in eV", "methods_and_checks": ["Plane-wave PAW DFT on slabs in the DFT code. Learned potentials proposed the structures, r²SCAN+rVV10 converged them, and any other method is a single point on those. Energies have no zero-point terms. Each member has the fastest of its searched reactions, by transition-state theory at 250 °C and 10 Pa, so the sort can change along the series. A product can fall back until its by-product leaves, or until a further step uses it up, which is assumed to take a second. An H atom that splits off an arriving molecule on a metal is assumed not to return. The layer is one packing in a small periodic cell, on an ideal slab, and a missing molecule repeats in every cell. A real layer has a range of gaps, and boundaries and dirt, and can spread aside to make room. A co-reactant can also change it, as by hydrolysing a silane's remaining ligands. So these numbers don't say whether a real film grows. No barrier in a layer has been checked against a measurement. Forty cases on layers were searched again, from another seed and with twice the effort. In r²SCAN+rVV10, 76 bound states moved by 0.06 eV on average (5% of the binding), and three were lower by 0.2 to 0.9 eV. 126 reactions' tops moved by 0.15 eV (13% of their mean distance from the gas's level): 12 were lower by 0.2 to 1.3 eV, and 14 higher by 0.2 to 1.0. So the fastest rate at 250 °C moved over a hundredfold on 17 of 75 faces. Both searches share their potentials and their rules for sites, and can miss the same path. These are calculated steps on ideal slabs, and no forecast of whether or where a film grows, even where the methods agree. A rule that we built on such steps called 22 of 50 published cases of selective deposition rightly (44%), where always saying “no selectivity” gets 25."], "members": [{"member": "amorphous Si₃N₄ with 4.3 NH₂ and 4.3 NH per nm²", "r²SCAN+rVV10": -1.23, "rev-vdW-DF2": -1.09, "optB88-vdW": -1.61, "HSE06-D3(BJ)": -1.33, "ωB97M-V": -1.4}, {"member": "bare Mo(110)", "r²SCAN+rVV10": -0.7, "rev-vdW-DF2": -0.61, "optB88-vdW": -0.94}, {"member": "bare TiN(100)", "r²SCAN+rVV10": -0.67, "rev-vdW-DF2": -0.59, "optB88-vdW": -1.01}, {"member": "bare W(110)", "r²SCAN+rVV10": -0.73, "rev-vdW-DF2": -0.56, "optB88-vdW": -0.98}], "agreement": {"margin": 0.1, "all methods": {"on_each_member's_sign": {"agree": 4, "disagree": 0}, "on_each_pair's_order": {"agree": 3, "disagree": 0, "too_close_to_tell": 3}}, "rev-vdW-DF2 against r²SCAN+rVV10": {"on_each_member's_sign": {"agree": 4, "disagree": 0}, "on_each_pair's_order": {"agree": 3, "disagree": 0, "too_close_to_tell": 3}, "mean_difference": 0.12, "mean_absolute_difference_as_percent_of_the_mean_size": 14.4, "mean_absolute_difference_in_changes_between_members_as_percent_of_their_mean_size": 18.7}, "optB88-vdW against r²SCAN+rVV10": {"on_each_member's_sign": {"agree": 4, "disagree": 0}, "on_each_pair's_order": {"agree": 3, "disagree": 0, "too_close_to_tell": 3}, "mean_difference": -0.302, "mean_absolute_difference_as_percent_of_the_mean_size": 36.3, "mean_absolute_difference_in_changes_between_members_as_percent_of_their_mean_size": 29.8}}}, {"quantity": "the energy of the fastest reaction's top on the full layer, from the reactants, in eV", "methods_and_checks": ["Plane-wave PAW DFT on slabs in the DFT code. Learned potentials proposed the structures, r²SCAN+rVV10 converged them, and any other method is a single point on those. Energies have no zero-point terms. Each member has the fastest of its searched reactions, by transition-state theory at 250 °C and 10 Pa, so the sort can change along the series. A product can fall back until its by-product leaves, or until a further step uses it up, which is assumed to take a second. An H atom that splits off an arriving molecule on a metal is assumed not to return. The layer is one packing in a small periodic cell, on an ideal slab, and a missing molecule repeats in every cell. A real layer has a range of gaps, and boundaries and dirt, and can spread aside to make room. A co-reactant can also change it, as by hydrolysing a silane's remaining ligands. So these numbers don't say whether a real film grows. No barrier in a layer has been checked against a measurement. Forty cases on layers were searched again, from another seed and with twice the effort. In r²SCAN+rVV10, 76 bound states moved by 0.06 eV on average (5% of the binding), and three were lower by 0.2 to 0.9 eV. 126 reactions' tops moved by 0.15 eV (13% of their mean distance from the gas's level): 12 were lower by 0.2 to 1.3 eV, and 14 higher by 0.2 to 1.0. So the fastest rate at 250 °C moved over a hundredfold on 17 of 75 faces. Both searches share their potentials and their rules for sites, and can miss the same path. These are calculated steps on ideal slabs, and no forecast of whether or where a film grows, even where the methods agree. A rule that we built on such steps called 22 of 50 published cases of selective deposition rightly (44%), where always saying “no selectivity” gets 25."], "members": [{"member": "amorphous Si₃N₄ with 4.3 NH₂ and 4.3 NH per nm²", "note": "N–H* + Mo(NtBu)₂(NMe₂)₂ → N–Mo(NtBu)₂(NMe₂)* + HNMe₂.", "rev-vdW-DF2": -0.21, "optB88-vdW": -0.67, "HSE06-D3(BJ)": -0.48, "ωB97M-V": -0.37}, {"member": "bare Mo(110)", "note": "Mo(NtBu)₂(NMe₂)₂ → Mo(NtBu)₂(NMe₂)* + NMe₂*. Its top is a constrained structure, and no saddle.", "r²SCAN+rVV10": 4.75, "rev-vdW-DF2": 4.79, "optB88-vdW": 4.1}, {"member": "bare TiN(100)", "note": "Mo(NtBu)₂(NMe₂)₂ → Mo(NtBu)₂(NMe₂)* + NMe₂*. Its top is a constrained structure, and no saddle. Somewhere on its path inhibitors have moved across the face, with no barrier calculated for that.", "r²SCAN+rVV10": 3.82, "rev-vdW-DF2": 4.3, "optB88-vdW": 3.64}, {"member": "bare W(110)", "note": "[C₄H₇O]* + Mo(NtBu)₂(NMe₂)₂ → NMe₂* + [C₄H₇O]Mo(NtBu)₂(NMe₂)*, where the inhibitor's group is in square brackets.", "r²SCAN+rVV10": 2.85, "rev-vdW-DF2": 3.35, "optB88-vdW": 3.03}]}, {"quantity": "the whole precursor's adsorption energy on the layer with one molecule missing, in eV", "methods_and_checks": ["Plane-wave PAW DFT on slabs in the DFT code. Learned potentials proposed the structures, r²SCAN+rVV10 converged them, and any other method is a single point on those. Energies have no zero-point terms. Each member has the fastest of its searched reactions, by transition-state theory at 250 °C and 10 Pa, so the sort can change along the series. A product can fall back until its by-product leaves, or until a further step uses it up, which is assumed to take a second. An H atom that splits off an arriving molecule on a metal is assumed not to return. The layer is one packing in a small periodic cell, on an ideal slab, and a missing molecule repeats in every cell. A real layer has a range of gaps, and boundaries and dirt, and can spread aside to make room. A co-reactant can also change it, as by hydrolysing a silane's remaining ligands. So these numbers don't say whether a real film grows. No barrier in a layer has been checked against a measurement. Forty cases on layers were searched again, from another seed and with twice the effort. In r²SCAN+rVV10, 76 bound states moved by 0.06 eV on average (5% of the binding), and three were lower by 0.2 to 0.9 eV. 126 reactions' tops moved by 0.15 eV (13% of their mean distance from the gas's level): 12 were lower by 0.2 to 1.3 eV, and 14 higher by 0.2 to 1.0. So the fastest rate at 250 °C moved over a hundredfold on 17 of 75 faces. Both searches share their potentials and their rules for sites, and can miss the same path. These are calculated steps on ideal slabs, and no forecast of whether or where a film grows, even where the methods agree. A rule that we built on such steps called 22 of 50 published cases of selective deposition rightly (44%), where always saying “no selectivity” gets 25."], "members": [{"member": "bare Mo(110)", "r²SCAN+rVV10": -0.74, "rev-vdW-DF2": -0.63, "optB88-vdW": -1.02}, {"member": "bare TiN(100)", "r²SCAN+rVV10": -0.83, "rev-vdW-DF2": -0.66, "optB88-vdW": -1.08}, {"member": "bare W(110)", "r²SCAN+rVV10": -1.1, "rev-vdW-DF2": -0.88, "optB88-vdW": -1.27}], "agreement": {"margin": 0.1, "all methods": {"on_each_member's_sign": {"agree": 3, "disagree": 0}, "on_each_pair's_order": {"agree": 2, "disagree": 0, "too_close_to_tell": 1}}, "rev-vdW-DF2 against r²SCAN+rVV10": {"on_each_member's_sign": {"agree": 3, "disagree": 0}, "on_each_pair's_order": {"agree": 2, "disagree": 0, "too_close_to_tell": 1}, "mean_difference": 0.167, "mean_absolute_difference_as_percent_of_the_mean_size": 18.7, "mean_absolute_difference_in_changes_between_members_as_percent_of_their_mean_size": 30.6}, "optB88-vdW against r²SCAN+rVV10": {"on_each_member's_sign": {"agree": 3, "disagree": 0}, "on_each_pair's_order": {"agree": 2, "disagree": 0, "too_close_to_tell": 1}, "mean_difference": -0.233, "mean_absolute_difference_as_percent_of_the_mean_size": 26.2, "mean_absolute_difference_in_changes_between_members_as_percent_of_their_mean_size": 30.6}}}, {"quantity": "the energy of the fastest reaction's top on the layer with one molecule missing, from the reactants, in eV", "methods_and_checks": ["Plane-wave PAW DFT on slabs in the DFT code. Learned potentials proposed the structures, r²SCAN+rVV10 converged them, and any other method is a single point on those. Energies have no zero-point terms. Each member has the fastest of its searched reactions, by transition-state theory at 250 °C and 10 Pa, so the sort can change along the series. A product can fall back until its by-product leaves, or until a further step uses it up, which is assumed to take a second. An H atom that splits off an arriving molecule on a metal is assumed not to return. The layer is one packing in a small periodic cell, on an ideal slab, and a missing molecule repeats in every cell. A real layer has a range of gaps, and boundaries and dirt, and can spread aside to make room. A co-reactant can also change it, as by hydrolysing a silane's remaining ligands. So these numbers don't say whether a real film grows. No barrier in a layer has been checked against a measurement. Forty cases on layers were searched again, from another seed and with twice the effort. In r²SCAN+rVV10, 76 bound states moved by 0.06 eV on average (5% of the binding), and three were lower by 0.2 to 0.9 eV. 126 reactions' tops moved by 0.15 eV (13% of their mean distance from the gas's level): 12 were lower by 0.2 to 1.3 eV, and 14 higher by 0.2 to 1.0. So the fastest rate at 250 °C moved over a hundredfold on 17 of 75 faces. Both searches share their potentials and their rules for sites, and can miss the same path. These are calculated steps on ideal slabs, and no forecast of whether or where a film grows, even where the methods agree. A rule that we built on such steps called 22 of 50 published cases of selective deposition rightly (44%), where always saying “no selectivity” gets 25."], "members": [{"member": "bare Mo(110)", "note": "Mo(NtBu)₂(NMe₂)₂ → Mo(NtBu)₂(NMe₂)* + NMe₂*. Its top is a constrained structure, and no saddle.", "r²SCAN+rVV10": 4.65, "rev-vdW-DF2": 4.8, "optB88-vdW": 4.14}, {"member": "bare TiN(100)", "note": "Mo(NtBu)₂(NMe₂)₂ → Mo(NtBu)₂(NMe₂)* + NMe₂*. Its product has a MoC₁₀H₂₄N₃ with no bond to the face or the layer. Whether that would stay wasn't calculated.", "r²SCAN+rVV10": 1.33, "rev-vdW-DF2": 1.85, "optB88-vdW": 1.26}, {"member": "bare W(110)", "note": "[C₄H₇O]* + Mo(NtBu)₂(NMe₂)₂ → NMe₂* + [C₄H₇O]Mo(NtBu)₂(NMe₂)*, where the inhibitor's group is in square brackets. The single point of the reaction's top lies 0.12 eV below the run that made its structure, so the two are probably in different electronic states.", "r²SCAN+rVV10": 0.91, "rev-vdW-DF2": 1.25, "optB88-vdW": 0.95}], "agreement": {"margin": 0.1, "all methods": {"on_each_member's_sign": {"agree": 3, "disagree": 0}, "on_each_pair's_order": {"agree": 3, "disagree": 0}}, "rev-vdW-DF2 against r²SCAN+rVV10": {"on_each_member's_sign": {"agree": 3, "disagree": 0}, "on_each_pair's_order": {"agree": 3, "disagree": 0}, "mean_difference": 0.337, "mean_absolute_difference_as_percent_of_the_mean_size": 14.7, "mean_absolute_difference_in_changes_between_members_as_percent_of_their_mean_size": 9.9}, "optB88-vdW against r²SCAN+rVV10": {"on_each_member's_sign": {"agree": 3, "disagree": 0}, "on_each_pair's_order": {"agree": 3, "disagree": 0}, "mean_difference": -0.18, "mean_absolute_difference_as_percent_of_the_mean_size": 9.0, "mean_absolute_difference_in_changes_between_members_as_percent_of_their_mean_size": 14.7}}}]}